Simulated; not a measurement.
{"formula": "Zr6MnSi2", "space_group": "P-62m", "property": "magnetic ground state among collinear orders", "method": {"name": "r²SCAN", "program": "dft", "known_error": "On metals of V to Ni other than oxides and halides in our tests, it told rightly whether a magnet has a net moment or is an antiferromagnet in 82 of 96, made strong magnets' net moments 14% too large on average, and gave moments to 13 of 22 that have no magnetic order. Its competing phases and elements may have used any of our builds. Put on one zero, their energies agreed within 0.13 meV per atom in nine of ten, but about one magnetic run in fifty ended in another state."}, "notes": ["The moments are spins alone, and a site's is that within a sphere whose radius is about 0.4 of its atom's shortest bond.", "A label such as Zr2 counts that element's sites, in the structure's order.", "The polarisation is averaged over about 0.1 eV.", "Moments that are too large can reverse the polarisation's sign, as they do in iron.", "In our tests r²SCAN made most magnetic metals' net moments too large, a few by over half. A weak moment can be several times too large, and even a large one may not be real."], "caution": "Some of these results are doubtful; see the notes after them.", "values": {"magnetic_order": "ferromagnetic", "kind_of_order_is_decided_in_this_method": true, "net_moment_μB_per_formula_unit": 2.2, "magnetisation_T": 0.14, "site_moments_μB": {"Zr2": -0.07, "Mn": 2.72}, "spin_polarisation_at_fermi_level_percent": 44, "list_of_orders": [{"order": "parallel spins", "energy_meV_per_magnetic_atom": 0}, {"order": "spins opposed in none of the Mn–Mn pairs at 3.72 Å and half at 7.44 Å", "energy_meV_per_magnetic_atom": 8.5}, {"order": "spins opposed in half of the Mn–Mn pairs at 3.72 Å and 3/4 at 7.44 Å", "energy_meV_per_magnetic_atom": 63}, {"order": "spins opposed in half of the Mn–Mn pairs at 3.72 Å and 1/4 at 7.44 Å", "energy_meV_per_magnetic_atom": 63}, {"order": "spins opposed in all of the Mn–Mn pairs at 3.72 Å and half at 7.44 Å", "energy_meV_per_magnetic_atom": 105}]}, "structure": {"cell": {"a": 7.435, "c": 3.718}, "sites": [["Zr", "3f", 0.4123, 0, 0], ["Zr", "3g", 0.7475, 0, 0.5], ["Mn", "1a", 0, 0, 0], ["Si", "2d", "1/3", "2/3", 0.5]], "relaxed_in": "r²SCAN", "starting_structure": "a guess, made by putting other elements into a known structure and scaling its cell"}, "ground_state": {"method": "r²SCAN", "program": "dft", "energy_above_hull_meV_per_atom": 102}, "notes_on_the_results": {"notes": ["By their coarse meshes of k-points, the list's energies can be several meV off.", "This is the lowest state found from 11 collinear starts. The list's distances and energies, per Mn, are from rougher runs with fewer k-points, on the structure relaxed from parallel spins. With the two compared states relaxed and with the full k-points, the best other state lies 10.9 meV per Mn higher. The list leaves out further states, from +118 up."]}}